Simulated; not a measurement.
{"series": "Competing phases: perovskite SrTiO₃ with 3 M for Sr in 8 formula units, with its cations in a quasi-random order, stress-free", "what_changes": "M", "about": "These values are gathered from the members' own records, and the series may have further members that aren't given here. A pair of members is compared in the methods that have both. The methods disagree on it if two put it in opposite orders, each by more than any stated margin, and it's otherwise too close to tell if one is within that margin. Signs are counted likewise. A percentage is null where the mean size is within the margin. Agreement between methods doesn't show that they're right.", "quantities": [{"quantity": "its energy over the compounds into which it could split, in meV per formula unit", "methods_and_checks": ["DFT in VASP at 0 K, in small ordered cells, from structures that the learned potential PET-MAD proposed. Each functional has its own relaxations, but for HSE06, which is on the r²SCAN+rVV10 structures. For such cells it has no check against measurements. A doped cell is one arrangement in one shape of cell, either of which can decide the sign of a change."], "members": [{"member": "Ba", "note": "As the cell repeats, its added Ba atoms form endless sheets of sites under 4 Å apart.", "r²SCAN+rVV10": 16.3, "PBEsol": 13.7, "LDA": 15.8, "HSE06": 17.2}, {"member": "Ca", "note": "As the cell repeats, its added Ca atoms form endless sheets of sites under 4 Å apart. ", "r²SCAN+rVV10": 69.5, "PBEsol": 60.6, "LDA": 68.9, "HSE06": 59.7}], "agreement": {"margin": 1.5, "all methods": {"on_each_member's_sign": {"agree": 2, "disagree": 0}, "on_each_pair's_order": {"agree": 1, "disagree": 0}}, "PBEsol against r²SCAN+rVV10": {"on_each_member's_sign": {"agree": 2, "disagree": 0}, "on_each_pair's_order": {"agree": 1, "disagree": 0}, "mean_difference": -5.75, "mean_absolute_difference_as_percent_of_the_mean_size": 13.4, "mean_absolute_difference_in_changes_between_members_as_percent_of_their_mean_size": 11.8}, "LDA against r²SCAN+rVV10": {"on_each_member's_sign": {"agree": 2, "disagree": 0}, "on_each_pair's_order": {"agree": 1, "disagree": 0}, "mean_difference": -0.55, "mean_absolute_difference_as_percent_of_the_mean_size": 1.3, "mean_absolute_difference_in_changes_between_members_as_percent_of_their_mean_size": 0.2}, "HSE06 against r²SCAN+rVV10": {"on_each_member's_sign": {"agree": 2, "disagree": 0}, "on_each_pair's_order": {"agree": 1, "disagree": 0}, "mean_difference": -4.45, "mean_absolute_difference_as_percent_of_the_mean_size": 12.5, "mean_absolute_difference_in_changes_between_members_as_percent_of_their_mean_size": 20.1}}}]}